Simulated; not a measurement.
{"formula": "BaCu2Sb2", "space_group": "C2/m", "property": "Bader charges", "method": {"name": "r²SCAN, with Bader's analysis of the density", "program": "our DFT code", "known_error": "In our tests on over 100 crystals, our DFT code's and VASP's mean charges of an element differed by 0.01 e in the median, and by about 0.3 e at most, in perchlorates, where our DFT code's match a calculation with all the electrons."}, "notes": ["A Bader charge is not an oxidation state: in a salt it's usually smaller, and in an alloy it also counts how the atoms share the space.", "Our own script averages the atoms' charges, and gives any maximum of the density on a bond between two like atoms of a non-metal or metalloid to those atoms.", "Electrons between the atoms, as in an electride, count as an atom's unless the density has a maximum there.", "The values leave out spin–orbit coupling."], "values": {"mean_charges_e": {"Ba": 1.28, "Cu": -0.09, "Sb": -0.55}, "mean_basin_volumes_Å3": {"Ba": 26.7, "Cu": 16.1, "Sb": 30.7}}, "structure": {"cell": {"a": 12.234, "b": 4.483, "c": 4.687, "beta": 110.71}, "sites": [["Ba", "2a", 0, 0, 0], ["Cu", "4i", 0.2473, 0, 0.8324], ["Sb", "4i", 0.3585, 0, 0.4233]], "relaxed_in": "r²SCAN", "starting_structure": "a guess, made by putting other elements into another crystal's structure, and relaxing or resizing it with learned potentials"}, "ground_state": {"method": "r²SCAN", "program": "our DFT code", "energy_above_hull_meV_per_atom": 0, "magnetic_order": "none"}, "run_times": {"this_property": ["Our DFT code, r²SCAN single point with Bader charges (5 atoms, 880 k-points): 41 s on 4 vCPUs (Intel Xeon)."]}}